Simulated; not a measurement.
{"series": "The slip by 1/3[-1 2 -1 0] on (1 0 -1 0) in wurtzite GaN, by biaxial strain", "what_changes": "the biaxial strain", "about": "These values are gathered from the members' own records, and the series may have further members that aren't given here. A pair of members is compared in the methods that have both. The methods disagree on it if two put it in opposite orders, each by more than any stated margin, and it's otherwise too close to tell if one is within that margin. Signs are counted likewise. A percentage is null where the mean size is within the margin. Agreement between methods doesn't show that they're right.", "quantities": [{"quantity": "the highest energy on the straight path, in mJ/m²", "methods_and_checks": [{"for": ["−2% of biaxial strain", "+2% of biaxial strain"], "about": "r²SCAN relaxed a member in the DFT code, with plane waves and PAW, and any other functional is a single point on that structure, scaled to its own volume but for HSE06 and TASK. The strain lies in the fault's plane, and the crystal is free along the normal. The energy of slip hasn't been checked against measurements. The effect of strain or of carriers hasn't been checked against measurements."}, {"for": ["none"], "about": "r²SCAN relaxed a member in the DFT code, with plane waves and PAW, and any other functional is a single point on that structure, scaled to its own volume but for HSE06 and TASK. The energy of slip hasn't been checked against measurements."}], "members": [{"member": "−2% of biaxial strain", "r2SCAN": 2360.0, "HSE06": 2416.0, "PBEsol": 2192.0, "LDA": 2313.0}, {"member": "none", "r2SCAN": 2539.0, "HSE06": 2599.0, "PBEsol": 2369.0, "LDA": 2503.0}, {"member": "+2% of biaxial strain", "r2SCAN": 2660.0, "HSE06": 2724.0, "PBEsol": 2494.0, "LDA": 2636.0}], "agreement": {"margin": 5.0, "all methods": {"on_each_member's_sign": {"agree": 3, "disagree": 0}, "on_each_pair's_order": {"agree": 3, "disagree": 0}}, "HSE06 against r2SCAN": {"on_each_member's_sign": {"agree": 3, "disagree": 0}, "on_each_pair's_order": {"agree": 3, "disagree": 0}, "mean_difference": 60.0, "mean_absolute_difference_as_percent_of_the_mean_size": 2.4, "mean_absolute_difference_in_changes_between_members_as_percent_of_their_mean_size": 2.7}, "PBEsol against r2SCAN": {"on_each_member's_sign": {"agree": 3, "disagree": 0}, "on_each_pair's_order": {"agree": 3, "disagree": 0}, "mean_difference": -168.0, "mean_absolute_difference_as_percent_of_the_mean_size": 6.7, "mean_absolute_difference_in_changes_between_members_as_percent_of_their_mean_size": 1.3}, "LDA against r2SCAN": {"on_each_member's_sign": {"agree": 3, "disagree": 0}, "on_each_pair's_order": {"agree": 3, "disagree": 0}, "mean_difference": -35.7, "mean_absolute_difference_as_percent_of_the_mean_size": 1.4, "mean_absolute_difference_in_changes_between_members_as_percent_of_their_mean_size": 7.7}}}]}